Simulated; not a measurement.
{"formula": "Cs6UO6", "space_group": "R-3", "property": "orbital make-up of the electronic states", "method": {"name": "r²SCAN+rVV10, with Löwdin's projections of the states", "program": "our DFT code", "known_error": "In our tests on 61 crystals, our DFT code and VASP agreed within 0.05 eV on a centre and 1 point on a share nine times in ten, but another choice of orbitals often changes a share by 10 to 60% of itself, and typically moves a centre by 0.1 eV, or by 0.3 for an early metal's d and 0.7 for a metal's p."}, "notes": ["Our DFT code projects the states on free atoms' orbitals, made orthogonal by Löwdin's method, and our own script averages over energy, so counts and shares are approximate.", "A shell's centre is the mean energy of the middle 80% of its filled states, over all its element's atoms, and its marks are the means around their 10% and 90% points. Its count includes its share of the bonds, so a formally empty shell has one too.", "What a shell has below the lowest energy that is counted, as in the 2s bands of N, O and F, is left out, so its count can be short.", "Energies are from the valence-band top, and states are counted down to −12 eV, or −17 for Cs 5p. A shell may have gaps between its marks, so its centre is a mean and needn't be a level. Weight in a distant band can pull a mark far out, and the centre too.", "In reality the 5f states of U are much changed by spin–orbit coupling and by correlation, which are left out, so their figures are only a rough guide.", "The shares of the highest filled and the lowest empty state are means over any states that are degenerate with them. Those within 0.3 eV can differ, since a flatter band nearby can outweigh that state.", "The rest of the states lies in shells that aren't named, such as most elements' outer s, or in no orbital, as between the atoms. Most metals' empty p shells aren't projected on, so their neighbours' counts and shares take in part of that weight.", "The empty d shell of Cs isn't projected on, so the other atoms' shares take in part of that weight.", "The d shell of U is wide enough to take in part of the neighbours' states, so its weight in the filled states can be too high.", "These states are calculated without spin–orbit coupling, which would split Cs 5p.", "The remaining notes are on the crystal's structure and ground state.", "Where empty 5f levels set the gap, that in r²SCAN+rVV10 can be far narrower than a hybrid functional's, and we haven't tested it against measurement.", "With spin–orbit coupling a gap in r²SCAN+rVV10 is usually too narrow, so it needn't be nearer the real one than the gap without."], "structure": {"cell": {"a": 10.618, "c": 9.677}, "sites": [["Cs", "18f", 0.0454, 0.2443, 0.6669], ["U", "3a", 0, 0, 0], ["O", "18f", 0.0292, 0.1752, 0.1251]], "relaxed_in": "r²SCAN+rVV10", "starting_structure": "a guess, made by putting other elements into another crystal's structure, and relaxing or resizing it with learned potentials"}, "values": {"filled_shells": {"Cs 5p": {"electrons_per_atom": 5.9, "centre_eV": -8.08, "lower_mark_eV": -8.9, "upper_mark_eV": -7.4}, "U 6d": {"electrons_per_atom": 1.8, "centre_eV": -2.19, "lower_mark_eV": -5.0, "upper_mark_eV": -1.9}, "U 5f": {"electrons_per_atom": 2.4, "centre_eV": -1.22, "lower_mark_eV": -1.6, "upper_mark_eV": -0.3}, "O 2p": {"electrons_per_atom": 5.0, "centre_eV": -1.24, "lower_mark_eV": -2.5, "upper_mark_eV": -0.2}}, "shares_within_0.3_eV_of_the_valence_band_top_percent": {"O 2p": 83, "U 5f": 5, "the rest": 11}, "shares_within_0.3_eV_of_the_conduction_band_bottom_percent": {"U 5f": 95, "the rest": 5}, "shares_of_the_highest_filled_state_percent": {"O 2p": 84, "U 5f": 4, "the rest": 12}, "shares_of_the_lowest_empty_state_percent": {"U 5f": 95, "the rest": 5}}, "ground_state": {"method": "r²SCAN+rVV10", "program": "our DFT code", "energy_above_hull_meV_per_atom": 0, "magnetic_order": "none"}, "notes_on_the_results": {"notes": ["The highest energy at which Cs 5p holds most of the states is −7.35 eV, and the next band begins 4.75 eV above that."]}, "run_times": {"this_property": ["Our DFT code, r²SCAN+rVV10 single point with density of states (13 atoms, 4×4×4 k-mesh, 9×9×9 k-mesh for the density of states): 15 s on 16 vCPUs (AMD EPYC)."]}}